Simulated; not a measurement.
{"material": "amorphous Si₅₉La₄₁ oxynitride with 23% N", "family": "silicate, aluminate and oxynitride glasses", "design": {"Al": 0, "Mg": 0, "Sr": 0, "La": 41, "Y": 0, "Sc": 0, "Ta": 0, "Ti": 0, "nitrogen": 23}, "nominal_atomic_percent": {"Si": 22.61, "La": 15.71, "O": 47.5, "N": 14.19}, "method": "One small cell of this glass, which a learned potential quenched from the melt. r²SCAN in the DFT code relaxed the atoms without spin, in a cell whose volume the potential had set, and HSE06 was run on the result. A gap lies between a cell's highest filled and lowest empty levels at Γ, so tail and defect states count. The formation energy is from the elements' crystals and O₂ and N₂ molecules, with no correction. The quench is many orders of magnitude faster than any real melt's, and the glass has no hydrogen or pores, so a deposited film may be denser or lighter. This composition may crystallise, unmix or lose nitrogen when it is really melted.", "check_against_measurements": "None of these values has been checked against measurements.", "atoms_in_the_cell": {"La": 13, "N": 11, "O": 39, "Si": 18}, "shows_crystalline_order": false, "formation_energy_ev_per_atom": -2.839, "r2scan_gap_ev": 3.536, "hse06_gap_ev": 4.617, "relaxation": {"converged": true, "steps": 10, "energy_change_ev": -0.139, "largest_force_left_ev_per_angstrom": 0.019}, "structure_from_the_learned_potential": {"cubic_cell_side_angstrom": 10.512, "positions_angstrom": {"La": [[8.832, 10.384, 1.989], [5.788, 8.019, 3.696], [5.041, 5.356, 0.7], [4.574, 0.103, 7.716], [6.833, 3.241, 5.357], [0.106, 4.511, 8.437], [0.127, 0.941, 9.438], [8.346, 7.341, 6.33], [5.047, 1.42, 2.156], [8.766, 7.697, 9.879], [2.564, 8.94, 0.511], [4.524, 6.725, 7.497], [2.994, 3.201, 5.112]], "N": [[1.97, 9.969, 4.783], [6.344, 3.586, 9.526], [10.021, 5.755, 2.492], [1.441, 9.906, 7.553], [0.002, 3.273, 3.923], [2.151, 5.332, 4.252], [6.695, 0.528, 6.311], [1.873, 7.455, 6.153], [7.643, 5.289, 0.787], [8.797, 3.015, 9.672], [8.621, 1.254, 4.373]], "O": [[5.121, 3.807, 6.91], [7.105, 9.003, 0.549], [9.085, 3.343, 6.124], [2.48, 7.775, 8.815], [10.383, 7.507, 7.926], [1.755, 4.791, 6.767], [8.168, 4.8, 3.718], [4.525, 5.74, 2.95], [7.114, 1.526, 0.885], [4.697, 9.593, 9.838], [0.947, 9.752, 2.255], [6.224, 6.693, 5.886], [4.759, 7.837, 1.21], [5.861, 7.207, 9.453], [8.037, 9.053, 4.87], [2.51, 0.777, 10.353], [1.254, 3.905, 1.645], [3.018, 1.279, 6.44], [10.248, 1.692, 1.547], [3.168, 7.784, 3.749], [9.209, 0.664, 7.682], [3.502, 10.22, 2.493], [1.905, 1.685, 3.114], [6.866, 0.947, 8.849], [7.684, 9.004, 7.952], [4.997, 2.678, 4.063], [3.795, 3.016, 0.767], [10.247, 5.788, 5.275], [7.629, 7.17, 2.712], [6.469, 10.42, 3.494], [0.279, 5.822, 10.416], [2.172, 6.353, 1.717], [0.596, 1.572, 5.86], [9.914, 9.557, 0.017], [1.596, 2.982, 9.43], [4.184, 8.793, 5.981], [8.333, 5.541, 8.639], [4.129, 4.965, 9.024], [4.099, 2.286, 8.846]], "Si": [[2.032, 10.51, 3.154], [2.786, 8.531, 5.179], [7.463, 0.086, 4.842], [5.682, 8.472, 10.499], [1.4, 5.893, 5.624], [7.856, 4.47, 9.808], [0.656, 2.623, 2.462], [8.285, 5.783, 2.262], [9.769, 2.224, 5.148], [1.348, 8.21, 7.693], [7.327, 2.138, 9.902], [9.85, 4.837, 3.942], [7.716, 0.118, 7.649], [4.962, 3.66, 8.521], [0.771, 5.454, 1.385], [1.657, 0.373, 6.217], [2.943, 2.328, 10.076], [3.006, 6.229, 3.174]]}}, "structure_relaxed_by_dft": {"cubic_cell_side_angstrom": 10.512, "positions_angstrom": {"La": [[8.842, 10.423, 1.979], [5.797, 8.016, 3.747], [5.088, 5.399, 0.676], [4.633, 0.119, 7.66], [6.805, 3.232, 5.395], [0.169, 4.594, 8.518], [0.111, 0.99, 9.428], [8.334, 7.3, 6.368], [5.069, 1.408, 2.147], [8.735, 7.736, 9.881], [2.538, 8.966, 0.489], [4.468, 6.716, 7.5], [2.97, 3.17, 5.136]], "N": [[1.947, 9.982, 4.781], [6.359, 3.592, 9.508], [10.013, 5.728, 2.509], [1.413, 9.884, 7.558], [10.474, 3.257, 3.911], [2.206, 5.336, 4.28], [6.744, 0.585, 6.288], [1.844, 7.458, 6.141], [7.655, 5.301, 0.77], [8.828, 3.024, 9.661], [8.716, 1.135, 4.34]], "O": [[5.062, 3.769, 6.914], [7.076, 9.03, 0.513], [9.028, 3.267, 6.1], [2.462, 7.733, 8.789], [10.386, 7.454, 7.953], [1.737, 4.806, 6.777], [8.138, 4.816, 3.735], [4.548, 5.778, 2.93], [7.131, 1.55, 0.88], [4.678, 9.576, 9.768], [0.95, 9.742, 2.244], [6.192, 6.681, 5.881], [4.734, 7.869, 1.186], [5.855, 7.195, 9.463], [7.972, 8.996, 4.929], [2.498, 0.789, 10.375], [1.244, 3.903, 1.64], [3.016, 1.25, 6.466], [10.246, 1.705, 1.516], [3.186, 7.795, 3.771], [9.254, 0.632, 7.646], [3.494, 10.234, 2.491], [1.883, 1.685, 3.108], [6.929, 0.935, 8.86], [7.652, 9.02, 7.914], [4.985, 2.693, 4.056], [3.823, 3.011, 0.775], [10.232, 5.757, 5.286], [7.609, 7.17, 2.681], [6.494, 10.423, 3.502], [0.3, 5.895, 10.467], [2.181, 6.36, 1.746], [0.625, 1.603, 5.868], [9.91, 9.579, 10.51], [1.64, 3.015, 9.436], [4.167, 8.799, 5.988], [8.36, 5.549, 8.637], [4.123, 4.948, 9.036], [4.117, 2.256, 8.856]], "Si": [[2.022, 10.511, 3.145], [2.763, 8.546, 5.182], [7.495, 0.06, 4.837], [5.658, 8.488, 10.481], [1.389, 5.89, 5.617], [7.883, 4.475, 9.791], [0.64, 2.621, 2.454], [8.275, 5.775, 2.26], [9.772, 2.184, 5.137], [1.325, 8.194, 7.693], [7.353, 2.147, 9.896], [9.815, 4.818, 3.958], [7.757, 0.134, 7.627], [4.946, 3.644, 8.534], [0.787, 5.465, 1.42], [1.639, 0.361, 6.234], [2.959, 2.323, 10.094], [3.031, 6.247, 3.186]]}}, "run_times": ["a learned potential's quench at 7 K/ps in LAMMPS, 4 melts to a run, 4 runs (399 to 402 atoms): 4,103 to 4,413 s each on 4 vCPUs (AMD EPYC).", "a learned potential's quench of 6 small cells in LAMMPS (81 atoms): 210 s on 4 vCPUs (AMD EPYC).", "r²SCAN relaxation, 6 runs (78 to 81 atoms): 58 to 83 s each on 16 vCPUs (Intel Xeon).", "r²SCAN single point, 6 runs (78 to 81 atoms): 7 to 13 s each on 16 vCPUs (Intel Xeon).", "HSE06 single point, 6 runs (78 to 81 atoms): 17 to 31 s each on 16 vCPUs (Intel Xeon)."]}